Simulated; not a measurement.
{"series": "Wet etching by HF₂⁻, with 3 further water molecules: SiH–SiH₃, with SiH₃ or GeH₃ on the centre", "what_changes": "the number of GeH₃ groups on the centre", "about": "These values are gathered from the members' own records, and the series may have further members that aren't given here. A pair of members is compared in the methods that have both. The methods disagree on it if two put it in opposite orders, each by more than any stated margin, and it's otherwise too close to tell if one is within that margin. Signs are counted likewise. A percentage is null where the mean size is within the margin. Agreement between methods doesn't show that they're right.", "quantities": [{"quantity": "the free-energy barrier at 25 °C, in kJ/mol, as the largest rise from the separate reactants, their complex or an intermediate", "methods_and_checks": ["Each cluster is a free molecule, whose name gives the bond that breaks after a dash, or as atoms 1 and 2 of its SMILES, and one step's rate isn't a film's etch rate. The functionals' values are def2-TZVPD single points by PySCF 2.15.1, in SMD water unless another continuum is named, on B3LYP-D4's structures, which a learned potential proposed, and with B3LYP-D4's vibrations. Any CCSD(T) is Psi4 1.11's DLPNO, with MP2's correction to the basis limit and ωB97M-V's solvation. The separate reactants are the cluster alone, and the etchant with its waters, each at 1 mol/L but for water, which is pure. Every method's barrier is along the path whose top is the lowest found by ωB97M-V, though it may start from a minimum beside that path, and every method's highest free energy is on that same path, which needn't be the lowest by the other methods. These calculations missed their check against measurements. ωB97M-V's barriers are 13 kJ/mol (17%) off on average for molecules in water, and order 49 of 53 clearly different pairs rightly, but its differences are about as far off as the measured ones are large. Against films' etch rates it's 27 kJ/mol (30%) off for Si, Ge and their compounds, and 44 (54%) too low for metals' oxides. It orders only 24 of 35 clear pairs of films rightly, and wrongly makes nitride faster than silica in dilute HF, and Ge slower than Si in H₂O₂."], "members": [{"member": "SiH(SiH₃)₂–SiH₃", "note": "Associative.", "ωB97M-V": 118.3, "PBE0-D3(BJ)": 127.9, "r²SCAN-D4": 119.4, "LC-ωPBE-D3(BJ)": 137.2, "CCSD(T)": 135.3, "ωB97M-V in C-PCM": 118.2}, {"member": "SiH(GeH₃)(SiH₃)–SiH₃", "note": "Associative.", "ωB97M-V": 130.9, "PBE0-D3(BJ)": 136.9, "r²SCAN-D4": 123.1, "LC-ωPBE-D3(BJ)": 147.2, "ωB97M-V in C-PCM": 130.2}, {"member": "SiH(GeH₃)₂–SiH₃", "note": "Associative.", "ωB97M-V": 123.4, "PBE0-D3(BJ)": 133.0, "r²SCAN-D4": 123.2, "LC-ωPBE-D3(BJ)": 146.3, "ωB97M-V in C-PCM": 119.7}], "agreement": {"margin": 4.0, "all methods": {"on_each_member's_sign": {"agree": 3, "disagree": 0}, "on_each_pair's_order": {"agree": 0, "disagree": 0, "too_close_to_tell": 3}}, "PBE0-D3(BJ) against ωB97M-V": {"on_each_member's_sign": {"agree": 3, "disagree": 0}, "on_each_pair's_order": {"agree": 2, "disagree": 0, "too_close_to_tell": 1}, "mean_difference": 8.4, "mean_absolute_difference_as_percent_of_the_mean_size": 6.8, "mean_absolute_difference_in_changes_between_members_as_percent_of_their_mean_size": 28.6}, "r²SCAN-D4 against ωB97M-V": {"on_each_member's_sign": {"agree": 3, "disagree": 0}, "on_each_pair's_order": {"agree": 0, "disagree": 0, "too_close_to_tell": 3}, "mean_difference": -2.3, "mean_absolute_difference_as_percent_of_the_mean_size": 2.4, "mean_absolute_difference_in_changes_between_members_as_percent_of_their_mean_size": 70.6}, "LC-ωPBE-D3(BJ) against ωB97M-V": {"on_each_member's_sign": {"agree": 3, "disagree": 0}, "on_each_pair's_order": {"agree": 2, "disagree": 0, "too_close_to_tell": 1}, "mean_difference": 19.4, "mean_absolute_difference_as_percent_of_the_mean_size": 15.6, "mean_absolute_difference_in_changes_between_members_as_percent_of_their_mean_size": 52.4}, "ωB97M-V in C-PCM against ωB97M-V": {"on_each_member's_sign": {"agree": 3, "disagree": 0}, "on_each_pair's_order": {"agree": 2, "disagree": 0, "too_close_to_tell": 1}, "mean_difference": -1.5, "mean_absolute_difference_as_percent_of_the_mean_size": 1.2, "mean_absolute_difference_in_changes_between_members_as_percent_of_their_mean_size": 28.6}}}, {"quantity": "the path's highest free energy above the separate reactants at 25 °C, in kJ/mol", "methods_and_checks": ["Each cluster is a free molecule, whose name gives the bond that breaks after a dash, or as atoms 1 and 2 of its SMILES, and one step's rate isn't a film's etch rate. The functionals' values are def2-TZVPD single points by PySCF 2.15.1, in SMD water unless another continuum is named, on B3LYP-D4's structures, which a learned potential proposed, and with B3LYP-D4's vibrations. Any CCSD(T) is Psi4 1.11's DLPNO, with MP2's correction to the basis limit and ωB97M-V's solvation. The separate reactants are the cluster alone, and the etchant with its waters, each at 1 mol/L but for water, which is pure. Every method's barrier is along the path whose top is the lowest found by ωB97M-V, though it may start from a minimum beside that path, and every method's highest free energy is on that same path, which needn't be the lowest by the other methods. These calculations missed their check against measurements. ωB97M-V's barriers are 13 kJ/mol (17%) off on average for molecules in water, and order 49 of 53 clearly different pairs rightly, but its differences are about as far off as the measured ones are large. Against films' etch rates it's 27 kJ/mol (30%) off for Si, Ge and their compounds, and 44 (54%) too low for metals' oxides. It orders only 24 of 35 clear pairs of films rightly, and wrongly makes nitride faster than silica in dilute HF, and Ge slower than Si in H₂O₂."], "members": [{"member": "SiH(SiH₃)₂–SiH₃", "ωB97M-V": 118.3, "PBE0-D3(BJ)": 127.9, "r²SCAN-D4": 119.4, "LC-ωPBE-D3(BJ)": 137.2, "CCSD(T)": 135.3, "ωB97M-V in C-PCM": 118.2}, {"member": "SiH(GeH₃)(SiH₃)–SiH₃", "ωB97M-V": 130.9, "PBE0-D3(BJ)": 136.9, "r²SCAN-D4": 123.1, "LC-ωPBE-D3(BJ)": 147.2, "ωB97M-V in C-PCM": 130.2}, {"member": "SiH(GeH₃)₂–SiH₃", "ωB97M-V": 123.4, "PBE0-D3(BJ)": 133.0, "r²SCAN-D4": 123.2, "LC-ωPBE-D3(BJ)": 146.3, "ωB97M-V in C-PCM": 119.7}], "agreement": {"margin": 4.0, "all methods": {"on_each_member's_sign": {"agree": 3, "disagree": 0}, "on_each_pair's_order": {"agree": 0, "disagree": 0, "too_close_to_tell": 3}}, "PBE0-D3(BJ) against ωB97M-V": {"on_each_member's_sign": {"agree": 3, "disagree": 0}, "on_each_pair's_order": {"agree": 2, "disagree": 0, "too_close_to_tell": 1}, "mean_difference": 8.4, "mean_absolute_difference_as_percent_of_the_mean_size": 6.8, "mean_absolute_difference_in_changes_between_members_as_percent_of_their_mean_size": 28.6}, "r²SCAN-D4 against ωB97M-V": {"on_each_member's_sign": {"agree": 3, "disagree": 0}, "on_each_pair's_order": {"agree": 0, "disagree": 0, "too_close_to_tell": 3}, "mean_difference": -2.3, "mean_absolute_difference_as_percent_of_the_mean_size": 2.4, "mean_absolute_difference_in_changes_between_members_as_percent_of_their_mean_size": 70.6}, "LC-ωPBE-D3(BJ) against ωB97M-V": {"on_each_member's_sign": {"agree": 3, "disagree": 0}, "on_each_pair's_order": {"agree": 2, "disagree": 0, "too_close_to_tell": 1}, "mean_difference": 19.4, "mean_absolute_difference_as_percent_of_the_mean_size": 15.6, "mean_absolute_difference_in_changes_between_members_as_percent_of_their_mean_size": 52.4}, "ωB97M-V in C-PCM against ωB97M-V": {"on_each_member's_sign": {"agree": 3, "disagree": 0}, "on_each_pair's_order": {"agree": 2, "disagree": 0, "too_close_to_tell": 1}, "mean_difference": -1.5, "mean_absolute_difference_as_percent_of_the_mean_size": 1.2, "mean_absolute_difference_in_changes_between_members_as_percent_of_their_mean_size": 28.6}}}]}